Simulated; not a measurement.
{"subject": "Segregation of V to the Σ3 (112)[1-10] symmetric tilt boundary of Cu (fcc)", "series": ["Guests at the Σ3 (112)[1-10] symmetric tilt boundary of Cu (fcc), in which the guest changes", "V at the grain boundaries of Cu (fcc), in which the boundary changes", "V at the Σ3 (112)[1-10] symmetric tilt boundary of fcc metals, in which the host changes"], "method": "Plane-wave PAW r²SCAN, at a cutoff of 450 eV, with no spin–orbit coupling, zero-point energy or entropy. The periodic cell has 232 sites and one guest for every 0.63 nm² of the boundary, 8.0 Å from its images. Its size is fixed, and its second boundary, whose atoms are held, is 21.3 Å away. The learned potential PET-MAD proposed forms at the boundary from 25 starts. r²SCAN relaxed 7 of those forms, mostly the likeliest to be lowest. The perfect crystal, in a cell of 108 sites, was searched likewise. The starts had the guest both on sites and in holes, and an atom that it replaces goes to the perfect crystal. A guest beside a vacancy wasn't tried, and a large one may lie lower there. Relaxations ran to 0.015 eV/Å, looser than the program's default, on 6 k-points with a Gaussian smearing of 0.25 eV. Each energy is a single point on 21 k-points, at a smearing of 0.15 eV, with a search for lower electronic states, extrapolated to no smearing. In those the program solves a few k-points and interpolates to the rest, which isn't its default, and the search's trials take a coarser mesh. The other cells' meshes are about as dense. The other methods are such single points on r²SCAN's lowest structures, scaled to their own volume of Cu: PBEsol (360 eV, lengths × 0.9964) and RPBE (360 eV, lengths × 1.0269). Neighbours are an element's atoms up to 1.25 times as far as its nearest. A segregation energy is a form's energy less that of the guest's lowest form in the perfect crystal, so a negative one means that the boundary binds it. Whether the guest would dissolve or precipitate isn't tested.", "known_errors": "In our tests on 14 cases in metals, twice the area moved the lowest segregation energy by 0.04 eV on average (6% of the mean size, and at most 0.20 eV), and the change in the work of separation by 0.05 eV on average (5% of the mean size, and at most 0.39 eV). Harder searches on other potentials found a form over 0.05 eV lower, in the bulk or at the boundary, in none of 40 random cases, and on the faces in 1 of 40.", "lab_check": "This sort missed its lab check, of segregation energies in metals. Differences between guests' enthalpies in one metal were off by 0.43 eV, or 139% of their measured size. The median of three of our higher-energy boundaries stood for a polycrystal. Ours is the lowest site's energy at 0 K, while a measurement is made hot, and averages over many sites.", "clean_boundary": {"method": "r²SCAN", "crystal": "fcc", "sigma": 3, "disorientation_deg": 60.0, "energy_J_m2": 0.657, "excess_volume_A": 0.1, "work_of_separation_J_m2": 2.94, "roomiest_hole_radius_A": 1.91, "roomiest_hole_radius_in_the_bulk_A": 1.79, "repeat_in_coincidence_cells": 1, "found_by": "A search of 1,000 trials on interatomic potentials, ranked by the learned PET-MAD, varied the grains' slide, the boundary's number of atoms and its repeat, at the crystal's composition. r²SCAN relaxed the lowest candidates, and this is the lowest of those that ended soundly, or the simplest that ties with it."}, "in_the_perfect_crystal": [{"form": "in place of Cu", "r²SCAN": {"site_without_the_guest": {"neighbours": "12 Cu at a mean 2.53 Å", "Voronoi_volume_A3": 11.4}, "guest_to_neighbours_A": {"Cu": [2.56, 2.56, 2.56, 2.56, 2.56, 2.56, 2.56, 2.56, 2.56, 2.56, 2.56, 2.56]}, "guest_Voronoi_volume_A3": 11.9, "largest_move_of_the_host_A": 0.03, "guest_Bader_charge_e": 1.01, "guest_Hirshfeld_moment_muB": 2.01}, "PBEsol": {"guest_Hirshfeld_moment_muB": 1.49}, "RPBE": {"guest_Hirshfeld_moment_muB": 1.96}}], "at_the_boundary": [{"form": "in place of Cu, 0.9 Å from the plane", "such_places_per_nm2": 6.39, "r²SCAN": {"site_without_the_guest": {"neighbours": "12 Cu at a mean 2.58 Å", "Voronoi_volume_A3": 12.0}, "guest_to_neighbours_A": {"Cu": [2.5, 2.53, 2.53, 2.57, 2.57, 2.59, 2.59, 2.63, 2.79, 2.79, 2.87, 2.87, 2.99]}, "guest_Voronoi_volume_A3": 13.0, "largest_move_of_the_host_A": 0.26, "guest_Bader_charge_e": 1.03, "guest_Hirshfeld_moment_muB": 2.27, "segregation_energy_eV": -0.17}, "PBEsol": {"guest_Hirshfeld_moment_muB": 1.83}, "RPBE": {"guest_Hirshfeld_moment_muB": 2.22}}, {"form": "in place of Cu, 3.2 Å from the plane", "such_places_per_nm2": 6.39, "r²SCAN": {"site_without_the_guest": {"neighbours": "13 Cu at a mean 2.61 Å", "Voronoi_volume_A3": 12.0}, "guest_to_neighbours_A": {"Cu": [2.5, 2.51, 2.53, 2.56, 2.56, 2.59, 2.59, 2.71, 2.71, 2.74, 2.75, 2.82, 2.85]}, "guest_Voronoi_volume_A3": 12.6, "largest_move_of_the_host_A": 0.12, "guest_Bader_charge_e": 1.02, "guest_Hirshfeld_moment_muB": 2.21, "segregation_energy_eV": -0.16}}, {"form": "in place of Cu, 1.6 Å from the plane (the roomiest site)", "such_places_per_nm2": 6.39, "r²SCAN": {"site_without_the_guest": {"neighbours": "13 Cu at a mean 2.60 Å", "Voronoi_volume_A3": 12.1}, "guest_to_neighbours_A": {"Cu": [2.54, 2.54, 2.55, 2.55, 2.61, 2.61, 2.64, 2.64, 2.67, 2.67, 2.67, 2.76, 2.76]}, "guest_Voronoi_volume_A3": 12.5, "largest_move_of_the_host_A": 0.12, "guest_Bader_charge_e": 1.01, "guest_Hirshfeld_moment_muB": 2.2, "segregation_energy_eV": -0.16}}, {"form": "in place of Cu, on the plane", "such_places_per_nm2": 6.39, "r²SCAN": {"site_without_the_guest": {"neighbours": "11 Cu at a mean 2.51 Å", "Voronoi_volume_A3": 11.7}, "guest_to_neighbours_A": {"Cu": [2.46, 2.52, 2.55, 2.55, 2.57, 2.57, 2.57, 2.59, 2.59, 2.6, 2.6]}, "guest_Voronoi_volume_A3": 12.4, "largest_move_of_the_host_A": 0.15, "guest_Bader_charge_e": 1.01, "guest_Hirshfeld_moment_muB": 2.1, "segregation_energy_eV": 0.03}}, {"form": "in place of Cu, 3.2 Å from the plane", "such_places_per_nm2": 6.39, "r²SCAN": {"site_without_the_guest": {"neighbours": "12 Cu at a mean 2.52 Å", "Voronoi_volume_A3": 11.3}, "guest_to_neighbours_A": {"Cu": [2.51, 2.51, 2.53, 2.53, 2.55, 2.55, 2.55, 2.55, 2.57, 2.57, 2.57, 2.68]}, "guest_Voronoi_volume_A3": 11.8, "largest_move_of_the_host_A": 0.16, "guest_Bader_charge_e": 1.0, "guest_Hirshfeld_moment_muB": 2.01, "segregation_energy_eV": 0.07}}, {"form": "in place of Cu, 2.0 Å from the plane", "such_places_per_nm2": 6.39, "r²SCAN": {"site_without_the_guest": {"neighbours": "12 Cu at a mean 2.52 Å", "Voronoi_volume_A3": 11.3}, "guest_to_neighbours_A": {"Cu": [2.53, 2.55, 2.55, 2.55, 2.55, 2.55, 2.55, 2.55, 2.57, 2.57, 2.58, 2.58]}, "guest_Voronoi_volume_A3": 11.8, "largest_move_of_the_host_A": 0.11, "guest_Bader_charge_e": 1.01, "guest_Hirshfeld_moment_muB": 2.03, "segregation_energy_eV": 0.08}}, {"form": "in place of Cu, 0.9 Å from the plane (the tightest site)", "such_places_per_nm2": 6.39, "r²SCAN": {"site_without_the_guest": {"neighbours": "12 Cu at a mean 2.51 Å", "Voronoi_volume_A3": 11.0}, "guest_to_neighbours_A": {"Cu": [2.48, 2.48, 2.5, 2.5, 2.52, 2.52, 2.54, 2.55, 2.55, 2.55, 2.56, 2.73]}, "guest_Voronoi_volume_A3": 11.6, "largest_move_of_the_host_A": 0.29, "guest_Bader_charge_e": 1.0, "guest_Hirshfeld_moment_muB": 2.02, "segregation_energy_eV": 0.27}}], "lowest_form": {"segregation_energy_eV": {"r²SCAN": -0.17, "PBEsol": -0.09, "RPBE": -0.11}, "agreement": "The methods agree on the sign. In r²SCAN, PBEsol and RPBE the boundary binds the guest. They span 0.08 eV, or 47% of the largest."}, "cohesion": {"method": "The cell is parted at the weakest cut that was found for the clean boundary (others may be as weak) by 13 Å of vacuum, with a dipole correction, and relaxed. The change in the work of separation is the guest's energy on the faces less that in its lowest form at the boundary (Rice and Wang's measure), so a positive one strengthens it and a negative one embrittles it. This is ideal brittle parting, with no plasticity, and it matters only as far as the guest gathers there. r²SCAN relaxed 3 of the potential's forms on the faces.", "lab_check": "This sort passed its lab check, of the sign of a guest's effect on cohesion in metals. Most of those measurements are loose, and the size of the change is unchecked.", "with_the_guest_in_its_lowest_form_on_or_just_under_either_face": {"form": "in place of Cu, 2.0 Å beneath the outermost plane of a face", "r²SCAN": {"site_without_the_guest": {"neighbours": "12 Cu at a mean 2.52 Å", "Voronoi_volume_A3": 11.2}, "guest_to_neighbours_A": {"Cu": [2.47, 2.47, 2.55, 2.55, 2.55, 2.55, 2.58, 2.58, 2.58, 2.58, 2.58, 2.59]}, "guest_Voronoi_volume_A3": 11.7, "largest_move_of_the_host_A": 0.13, "guest_Bader_charge_e": 1.02, "guest_Hirshfeld_moment_muB": 2.0, "change_in_work_function_eV": -0.09, "segregation_energy_eV": -0.07}, "PBEsol": {"guest_Hirshfeld_moment_muB": 1.46}, "RPBE": {"guest_Hirshfeld_moment_muB": 1.93}, "change_in_work_of_separation_eV_per_guest": {"r²SCAN": 0.11, "PBEsol": 0.02, "RPBE": 0.04}, "at_this_coverage": {"r²SCAN": {"J_m2": 0.03, "percent_of_the_clean_work": 1.0}}, "agreement": "In r²SCAN it raises the work of separation of the boundary. In PBEsol and RPBE the value is within 0.05 eV of zero. They span 0.09 eV, or 82% of the largest."}, "with_the_guest_left_where_that_cut_finds_it": {"form": "in place of Cu, 1.1 Å beneath the outermost plane of a face, though open to the vacuum", "r²SCAN": {"site_without_the_guest": {"neighbours": "10 Cu at a mean 2.53 Å", "Voronoi_volume_A3": 14.7}, "guest_to_neighbours_A": {"Cu": [2.52, 2.55, 2.55, 2.57, 2.57, 2.61, 2.61, 2.67, 2.7, 2.7]}, "largest_move_of_the_host_A": 0.19, "guest_Bader_charge_e": 0.96, "guest_Hirshfeld_moment_muB": 2.46, "change_in_work_function_eV": 0.06, "segregation_energy_eV": 0.07}, "PBEsol": {"guest_Hirshfeld_moment_muB": 2.14}, "RPBE": {"guest_Hirshfeld_moment_muB": 2.48}, "change_in_work_of_separation_eV_per_guest": {"r²SCAN": 0.24, "PBEsol": 0.3, "RPBE": 0.3}, "at_this_coverage": {"r²SCAN": {"J_m2": 0.06, "percent_of_the_clean_work": 2.1}}, "agreement": "The methods agree on the sign. In r²SCAN, PBEsol and RPBE it raises the work of this parting, which isn't the easiest. They span 0.06 eV, or 20% of the largest."}}, "structure": {"about": "The lowest form at the boundary, relaxed in r²SCAN, in Å, from the guest outwards. The boundary is normal to z.", "cell": [[5.057, 6.193, 0.0], [-5.057, 6.193, 0.0], [0.0, 0.0, 42.538]], "atoms": "V 0.00 0.00 0.00; Cu 0.00 2.25 -1.10; Cu -1.28 -2.18 -0.08; Cu 1.29 -2.18 -0.08; Cu -2.56 -0.05 0.18; Cu 2.56 -0.05 0.18; Cu -1.27 1.93 1.16; Cu 1.28 1.93 1.16; Cu 0.00 -1.62 -2.07; Cu -1.26 -0.16 2.48; Cu 1.27 -0.16 2.48; Cu -1.24 0.54 -2.53; Cu 1.25 0.54 -2.53; Cu 0.00 -2.24 1.98; Cu -2.50 2.11 -1.03; Cu 2.51 2.11 -1.03; Cu -2.52 -1.54 -2.04; Cu 2.53 -1.54 -2.04; Cu 0.00 1.85 3.34; Cu -2.52 -2.23 2.00; Cu 2.52 -2.23 2.00; Cu 0.00 -4.04 -1.06; Cu -1.26 4.07 -0.07; Cu 1.26 4.07 -0.07; Cu 0.00 2.60 -3.46; Cu 0.00 3.95 2.00; Cu -3.80 -0.18 2.49; Cu 3.80 -0.18 2.49; Cu -2.53 1.85 3.34; Cu 2.54 1.85 3.34; Cu -3.79 0.56 -2.53; Cu 3.79 0.56 -2.53; Cu -1.26 -1.53 -4.17; Cu 1.27 -1.53 -4.17; Cu -1.25 -4.30 1.16; Cu 1.26 -4.30 1.16; Cu 0.00 -0.22 4.73; Cu 0.00 0.53 -4.82; Cu -1.26 -2.28 4.11; Cu 1.26 -2.28 4.11; Cu -2.53 2.59 -3.42; Cu 2.53 2.59 -3.42; Cu 0.00 -3.63 -3.46; Cu 0.00 4.66 -2.05; Cu -2.53 -0.22 4.74; Cu 2.53 -0.22 4.74; Cu -2.52 0.54 -4.80; Cu 2.53 0.54 -4.80; Cu 0.00 -4.34 3.35; Cu -1.26 3.91 4.11; Cu 1.27 3.91 4.11; Cu -3.78 -1.52 -4.16; Cu 3.79 -1.52 -4.16; Cu -1.26 1.82 5.52; Cu 1.27 1.82 5.52; Cu 0.00 6.17 0.10; Cu -1.26 2.60 -5.61; Cu 1.27 2.60 -5.61; Cu 0.01 -1.52 -6.33; Cu 0.01 -2.31 6.26; Cu -1.26 -3.60 -5.61; Cu 1.27 -3.60 -5.61; Cu -2.52 -1.52 -6.33; Cu 2.54 -1.52 -6.33; Cu -1.26 -0.25 6.95; Cu 1.27 -0.25 6.95; Cu -2.52 -2.31 6.26; Cu 2.53 -2.31 6.26; Cu -1.26 -4.37 5.52; Cu -1.26 0.54 -7.02; Cu 1.27 -4.37 5.52; Cu 1.27 0.54 -7.02; Cu 0.01 3.89 6.26; Cu 0.00 -5.67 -4.81; Cu 0.00 5.97 4.74; Cu 0.01 4.66 -6.33; Cu 0.01 1.80 7.71; Cu -3.79 -0.25 6.95; Cu 3.80 -0.25 6.95; Cu -3.79 0.54 -7.02; Cu 3.80 0.54 -7.02; Cu 0.01 2.60 -7.79; Cu -2.52 1.81 7.70; Cu 2.53 1.81 7.70; Cu 0.01 -3.59 -7.79; Cu -2.52 2.60 -7.79; Cu 2.54 2.60 -7.79; Cu -1.26 -1.52 -8.51; Cu 1.27 -1.52 -8.51; Cu -1.26 -2.33 8.43; Cu 1.27 -2.33 8.44; Cu 0.01 -4.39 7.70; Cu 0.01 -0.27 9.14; Cu 0.01 0.54 -9.22; Cu -1.26 3.86 8.43; Cu 1.27 3.86 8.43; Cu -3.79 -1.52 -8.51; Cu 3.80 -1.52 -8.51; Cu -2.52 -0.27 9.14; Cu 2.54 -0.27 9.14; Cu -2.52 0.54 -9.22; Cu 2.54 0.54 -9.22; Cu -1.26 1.78 9.89; Cu 1.27 1.78 9.89; Cu -1.26 2.61 -9.98; Cu 1.27 2.61 -9.98; Cu -1.26 -3.59 -9.98; Cu 1.27 -3.59 -9.98; Cu 0.01 -1.52 -10.69; Cu 0.01 -5.65 -9.22; Cu 0.01 -2.35 10.62; Cu 0.01 5.92 9.15; Cu -1.25 -4.41 9.89; Cu 1.27 -4.41 9.89; Cu -2.52 -1.52 -10.69; Cu 2.54 -1.52 -10.69; Cu -2.52 -2.35 10.61; Cu 2.54 -2.35 10.61; Cu 0.01 3.84 10.61; Cu -1.25 -0.29 11.33; Cu 1.28 -0.29 11.33; Cu -1.25 0.55 -11.42; Cu 1.28 0.55 -11.42; Cu 0.01 4.67 -10.69; Cu -3.78 -0.29 11.33; Cu 3.80 -0.29 11.33; Cu -3.78 0.55 -11.42; Cu 3.80 0.55 -11.42; Cu 0.01 1.76 12.08; Cu 0.01 2.61 -12.17; Cu -2.52 1.76 12.08; Cu 2.54 1.76 12.08; Cu 0.01 -3.58 -12.17; Cu -2.52 2.61 -12.17; Cu 2.54 2.61 -12.17; Cu 0.01 -4.43 12.08; Cu -1.25 -1.52 -12.87; Cu 1.28 -1.52 -12.87; Cu -1.25 -2.37 12.79; Cu 1.28 -2.37 12.79; Cu -1.25 3.82 12.79; Cu 1.28 3.82 12.79; Cu -3.78 -1.52 -12.87; Cu 3.81 -1.52 -12.87; Cu 0.01 -0.31 13.51; Cu 0.01 0.55 -13.60; Cu -2.51 -0.31 13.51; Cu 2.54 -0.31 13.51; Cu -2.51 0.55 -13.60; Cu 2.54 0.55 -13.60; Cu -1.25 1.74 14.28; Cu 1.28 1.74 14.28; Cu -1.25 2.61 -14.38; Cu 1.28 2.61 -14.38; Cu 0.01 -5.64 -13.60; Cu 0.01 5.88 13.51; Cu -1.25 -3.58 -14.38; Cu 1.28 -3.58 -14.38; Cu -1.25 -4.45 14.28; Cu 1.28 -4.45 14.28; Cu 0.02 -1.52 -15.03; Cu 0.01 -2.40 14.97; Cu -2.51 -1.52 -15.03; Cu 2.54 -1.52 -15.03; Cu -2.51 -2.40 14.97; Cu 2.54 -2.40 14.97; Cu 0.01 3.79 14.97; Cu -1.25 -0.33 15.68; Cu 1.28 -0.33 15.68; Cu 0.02 4.67 -15.03; Cu -1.25 0.56 -15.79; Cu 1.28 0.56 -15.79; Cu -3.78 -0.33 15.68; Cu 3.81 -0.33 15.68; Cu -3.78 0.56 -15.79; Cu 3.81 0.56 -15.79; Cu 0.02 1.72 16.50; Cu -2.51 1.72 16.50; Cu 2.54 1.72 16.50; Cu 0.02 2.60 -16.62; Cu 0.02 -3.59 -16.62; Cu -2.51 2.60 -16.62; Cu 2.55 2.60 -16.62; Cu 0.02 -4.47 16.50; Cu -1.25 -1.53 -17.16; Cu 1.28 -1.53 -17.16; Cu -1.25 -2.43 17.13; Cu 1.28 -2.43 17.13; Cu -1.25 3.77 17.13; Cu 1.28 3.77 17.13; Cu -3.78 -1.53 -17.16; Cu -1.25 4.66 -17.16; Cu 0.02 -0.35 17.83; Cu 0.02 0.53 -17.97; Cu -2.51 -0.35 17.83; Cu 2.55 -0.35 17.83; Cu -2.51 0.53 -17.97; Cu 2.55 0.53 -17.97; Cu 0.02 5.84 17.83; Cu 0.02 -5.66 -17.97; Cu -1.25 1.66 18.80; Cu 1.28 1.66 18.80; Cu -1.25 2.51 -18.93; Cu 1.28 2.51 -18.93; Cu 0.02 -1.60 -19.23; Cu -1.24 -3.69 -18.93; Cu 1.28 -3.69 -18.93; Cu -1.25 -4.53 18.80; Cu 1.28 -4.53 18.80; Cu 0.02 -2.41 19.24; Cu -2.51 -1.60 -19.23; Cu 2.55 -1.60 -19.23; Cu -2.51 -2.41 19.24; Cu 2.54 -2.41 19.24; Cu 0.02 3.79 19.24; Cu 0.02 4.59 -19.23; Cu -1.25 0.35 -20.16; Cu 1.28 0.35 -20.16; Cu 0.02 -0.04 20.22; Cu -2.51 -0.04 20.22; Cu 2.54 -0.04 20.22; Cu -3.77 0.35 -20.16; Cu 3.81 0.35 -20.16; Cu 0.02 6.15 20.22; Cu 0.02 2.18 21.23; Cu -1.25 -1.91 -21.26; Cu 1.28 -1.91 -21.26; Cu -2.51 2.18 21.23; Cu 2.54 2.18 21.23; Cu 0.02 -4.01 21.23; Cu -1.25 4.28 -21.26; Cu 1.28 4.28 -21.26"}, "run_times": ["relaxations with the learned potential PET-MAD, which propose the guest's sites, 3 runs (108 to 232 atoms): 175 to 282 s each on 16 vCPUs (AMD EPYC, Intel Xeon).", "r²SCAN relaxation, 4 runs (108 to 109 atoms): 95 to 1,747 s each on 8 vCPUs (AMD EPYC, Intel Xeon).", "r²SCAN single point, with a search for lower electronic states, in the DFT code, 2 runs (108 atoms): 354 to 542 s each on 16 vCPUs (AMD EPYC).", "PBEsol stresses of the perfect crystal, for its lattice, in the DFT code (1 atoms): 4 s on 16 vCPUs (AMD EPYC).", "PBEsol single point, with a search for lower electronic states, in the DFT code (108 atoms): 303 s on 16 vCPUs (AMD EPYC).", "PBEsol single point, with a search for lower electronic states, in the DFT code (108 atoms): 319 s on 8 vCPUs (AMD EPYC).", "RPBE stresses of the perfect crystal, for its lattice, in the DFT code (1 atoms): 5 s on 16 vCPUs (AMD EPYC).", "RPBE single point, with a search for lower electronic states, in the DFT code (108 atoms): 857 s on 16 vCPUs (Intel Xeon Platinum 8488C).", "RPBE single point, with a search for lower electronic states, in the DFT code (108 atoms): 466 s on 8 vCPUs (AMD EPYC).", "r²SCAN relaxation (232 atoms): 412 s on 16 vCPUs (AMD EPYC).", "r²SCAN relaxation, 7 runs (232 atoms): 502 to 1,391 s each on 32 vCPUs (AMD EPYC, Intel Xeon).", "r²SCAN relaxation, 5 runs (232 atoms): 20 to 56 s each on one H100.", "r²SCAN single point, with a search for lower electronic states, in the DFT code, 2 runs (232 atoms): 106 to 165 s each on one H200.", "r²SCAN single point, with a search for lower electronic states, in the DFT code, 10 runs (232 atoms): 77 to 177 s each on one H100.", "PBEsol single point, with a search for lower electronic states, in the DFT code, 4 runs (232 atoms): 49 to 68 s each on one H100.", "PBEsol single point, with a search for lower electronic states, in the DFT code (232 atoms): 39 s on one H200.", "RPBE single point, with a search for lower electronic states, in the DFT code, 3 runs (232 atoms): 52 to 72 s each on one H100.", "RPBE single point, with a search for lower electronic states, in the DFT code, 2 runs (232 atoms): 42 to 58 s each on one H200.", "r²SCAN relaxation (232 atoms): 22 s on one H200."]}